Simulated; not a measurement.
{"formula": "Li3US4", "space_group": "P2/c", "property": "Bader charges", "method": {"name": "r²SCAN, with Bader's analysis of the density", "program": "our DFT code", "known_error": "In our tests on over 100 crystals, our DFT code's and VASP's mean charges of an element differed by 0.01 e in the median, and by about 0.3 e at most, in perchlorates, where our DFT code's match a calculation with all the electrons."}, "notes": ["Sites are numbered by element in the order of the structure's list, and are given only where an element's atoms differ by 0.05 e or more.", "A Bader charge is not an oxidation state: in a salt it's usually smaller, and in an alloy it also counts how the atoms share the space.", "Our own script averages the atoms' charges, and gives any maximum of the density on a bond between two like atoms of a non-metal or metalloid to those atoms.", "The values leave out spin–orbit coupling.", "The remaining notes are on the crystal's structure and ground state.", "A partly filled 5f shell has several states in r²SCAN, and a calculation can end in one that is up to 0.1 eV per atom above the lowest, with another gap and another ranking of the magnetic orders.", "The ground state's moments on uranium are the spins alone, without the orbital moments that spin–orbit coupling brings. The real moments on uranium, and their order, may be quite different, or they may vanish.", "r²SCAN puts the filled 5f levels of uranium too high and the empty ones too low, so the real gap may be much wider than r²SCAN's.", "With spin–orbit coupling a gap in r²SCAN is usually too narrow, so it needn't be nearer the real one than the gap without.", "r²SCAN can choose the wrong magnetic order, or give one to a crystal that really has none."], "values": {"mean_charges_e": {"Li": 0.91, "U": 2.18, "S": -1.22}, "charges_of_unlike_sites_e": {"S1": -1.27, "S2": -1.17}, "mean_basin_volumes_Å3": {"Li": 3.8, "U": 18.0, "S": 30.9}}, "structure": {"cell": {"a": 6.484, "b": 7.569, "c": 6.649, "beta": 110.38}, "sites": [["Li", "2e", 0, 0.1029, 0.25], ["Li", "2e", 0, 0.6433, 0.25], ["Li", "2f", 0.5, 0.884, 0.25], ["U", "2f", 0.5, 0.356, 0.25], ["S", "4g", 0.2472, 0.1267, 0.0106], ["S", "4g", 0.261, 0.3866, 0.4995]], "relaxed_in": "r²SCAN", "starting_structure": "a guess, made by putting other elements into another crystal's structure, and relaxing or resizing it with learned potentials"}, "ground_state": {"method": "r²SCAN", "program": "our DFT code", "energy_above_hull_meV_per_atom": 0, "magnetic_order": "antiferromagnetic"}, "run_times": {"this_property": ["Our DFT code, r²SCAN single point with Bader charges (32 atoms, 64 k-points, spin-polarised): 2.1 min on 16 vCPUs (Intel Xeon)."]}}